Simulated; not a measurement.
{"formula": "Ni3Bi2Te2", "space_group": "C2/m", "property": "plasma frequency and Fermi velocity", "method": {"name": "r²SCAN+rVV10", "program": "The DFT code and BoltzTraP2 26.3.1", "known_error": "In our tests on 28 metals, its plasma frequencies missed the measured ones by 13% in the median and were mostly too high, most of all in the magnets Fe and FeSn, at 1.7 and 2.6 times the measured."}, "notes": ["BoltzTraP2 interpolated the bands from 1370 irreducible k-points. The sums over the Fermi surface are at 300 K, without spin–orbit coupling. The plasma frequency is Drude's, unscreened. All electrons are taken to have one mean free path λ, which isn't calculated. Correlations that make electrons heavier are left out."], "values": {"plasma_frequency_eV": 3.22, "rms_fermi_velocity_1e5_m_per_s": 3.94, "resistivity_times_mean_free_path_1e-16_ohm_m2": 19.7, "lowest_plasma_frequency_eV": 3.13, "highest_plasma_frequency_eV": 3.29, "resistivity_times_mean_free_path_along_best_axis_1e-16_ohm_m2": 18.3, "resistivity_times_mean_free_path_along_worst_axis_1e-16_ohm_m2": 21.5}, "structure": {"cell": {"a": 10.846, "b": 8.168, "c": 8.791, "beta": 127.65}, "sites": [["Ni", "4e", 0.25, 0.25, 0], ["Ni", "4g", 0, 0.2469, 0], ["Ni", "4i", 0.2009, 0, 0.1418], ["Bi", "4i", 0.0121, 0, 0.7774], ["Bi", "4i", 0.4696, 0, 0.1811], ["Te", "8j", 0.2229, 0.235, 0.6948]], "relaxed_in": "r²SCAN+rVV10", "starting_structure": "a guess, made by putting other elements into another crystal's structure, and relaxing or resizing it with learned potentials"}, "ground_state": {"method": "r²SCAN+rVV10", "program": "dft", "energy_above_hull_meV_per_atom": 19, "magnetic_order": "none"}, "notes_on_the_results": {"notes": ["The plasma frequency is 3.29 eV along b, 3.24 at 9° from c and 3.13 at 9° from the normal to the bc plane, with a root mean square of 3.22. On their own k-mesh, these sums have 0.56 states per eV and atom at the Fermi level.", "The resistivity times λ is 18.3 × 10⁻¹⁶ Ω m² along b, 19.6 at 10° from the normal to the ab plane and 21.5 at 10° from a, with a harmonic mean of 19.7."]}, "run_times": {"this_property": ["r²SCAN+rVV10 single point with band energies, 8 runs (14 atoms, 150 k-points): from 21 s (bands at 72 k-points) to 61 s (bands at 685 k-points) on 16 vCPUs (AMD EPYC), summing to 5.8 min.", "BoltzTraP2, band interpolation and Boltzmann transport, 4 runs (14 atoms): from 3 s (8 bands, 186 irreducible k-points) to 9 s (8 bands, 1,370 irreducible k-points) on 4 vCPUs (AMD EPYC), summing to 20 s.", "Together these used 95 vCPU-minutes."]}}